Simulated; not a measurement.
{"reaction": "RuClF(CO)3 + HF → RuF2(CO)3 + HCl", "what": "Protolysis in the gas: the F of HF takes the place of Cl on Ru, and that leaves with its H.", "about": "One reaction of two uncharged molecules in the gas. The first is a precursor for atomic layer or chemical vapour deposition, a fragment of one or the product of its earlier exchanges, and the other a co-reactant, etchant, by-product or radical that it may meet. Such reactions run where doses overlap, and are only analogues of those on a surface. The reaction was listed by rule, so the same pair may react faster in another way, and its molecules may never have been made. Each is taken as a monomer, though some, such as BH3 and many of Al's, dimerise. Formulas show which atoms are joined, and no multiple bonds.", "method": {"program": "PySCF 2.15.1, in Gaussian basis sets with density fitting. Elements beyond Kr have scalar-relativistic core potentials, and lighter ones no relativity.", "search": "The learned potential OrbMol-v2 searched each molecule's shapes, conformers and spins. It sought the path from random guesses with the bonds half made, and by drawing the free molecules together, and followed each saddle down on both sides. Isomers of one complex are taken to interconvert freely.", "structures": "The lowest few forms of each molecule and the lowest path's saddles were relaxed in ωB97X-D3(BJ), in def2-TZVP with def2-SVP on C and H. So were that path's intermediates, and the reactants' complex and the deepest one where the potential binds them by over 34 kJ/mol, in one whole spin. That functional also gave the harmonic vibrations (by finite differences), the dipoles, the Mayer bond orders and the Hirshfeld charges, whose free atoms are spherical, spin-restricted Hartree–Fock ones. A structure that is marked as repeated is ωB97X-V's instead, as are its vibrations.", "energies": "Single points on those structures in def2-TZVPD, with no counterpoise correction. ωB97M-V is the main method, and each molecule has the spin that is lowest in it. Open shells are unrestricted, and so is a singlet saddle, pair's complex or molecule with a partly filled d shell, where ωB97X-D3(BJ) finds that lower. Those states were tested for stability only in that functional, from which the others start. The d⁰ molecules of Cr, Ru and Os were tested too, unless a doubt says otherwise, but are taken as open shells only where all four functionals prefer that by 8 kJ/mol or more, since exact exchange favours it. Other singlet molecules are restricted and untested. r²SCAN has no exact exchange, and usually puts barriers too low. Spin–orbit coupling is left out, but for the levels of free O, OH and halogen atoms, which are from separate first-order PBE0 runs in our DFT code.", "CCSD(T)": "On restricted Hartree–Fock orbitals with a frozen core, in def2-TZVPP, plus MP2's change on going to def2-QZVPP. It isn't extrapolated to a complete basis. Transition metals' outer s and p shells, and the d shells of Ga to Br and In to I, are correlated in these valence bases with no counterpoise correction, which overbinds their saddles and complexes (by up to 26 kJ/mol, or 39%, in a few tests in MP2).", "thermal_terms": "Ideal gases at 1 bar, of rigid rotors with unscaled harmonic vibrations, each in one conformer. The entropy of modes under about 100 cm⁻¹ is damped by Grimme's formula. All the methods share these terms.", "rates": "Transition-state theory from the free reactants over each saddle, with Eckart's tunnelling. That is in series with their meeting, as hard spheres 5 Å across, and with the products' parting, by detailed balance with such a meeting (or for a single product, with its falling apart at kT/h). They're forward rates, in the limit of high pressure, with any complex in a steady state. An error of 10 kJ/mol changes one eightfold at 300 °C. The shared entropies' error can be tenfold too, and isn't in the spread."}, "known_errors": ["Against measurements on small molecules, ωB97M-V missed three of our five marks. Its reaction enthalpies are off by 7 kJ/mol on average (8%) in 27 cases with no transition metal, which passed, and by 20 (24%) in 14 with one, which missed. Its 16 rates of abstraction are off threefold on average, which passed. Its 12 other rates are off twentyfold, and their changes between like cases by 106%, which missed. The worst are its only two of transition metals: Ti(NMe2)4 with NH3 is ten million times too slow, for no known reason, and Fe(CO)4 with H2, which changes spin, 20,000 times too fast. Its 20 activation energies are off by 7 kJ/mol (42%), which missed. In that order CCSD(T), which lacks that Ti case, is off by 6%, 16%, elevenfold, eightfold and 21%. Four more cases have no calculated rate. Nearly all the rates are of silanes and germanes, and none is of Mo, W, Ru, Rh or Ir, nor of an exchange between centres, a silylation, an addition to an oxo or a transfer of O.", "In 47 random cases with a rate, most of them small, a separate search from other random starts gave one over ten times higher in 1 (2%), by 300,000 times, and over ten times lower in 2.", "DFT refines only the potential's lowest saddle for a stage, unless that fails. "], "molecules": {"RuClF(CO)3": {"spin": "singlet", "reacting_bonds": ["Ru–Cl 2.30 Å, order 0.96"], "charges_e": ["Ru +0.45"], "dipole_D": 5.67, "symmetry_number": 1}, "HF": {"spin": "singlet", "reacting_bonds": ["H–F 0.93 Å, order 0.97"], "dipole_D": 1.9, "symmetry_number": 1}, "RuF2(CO)3": {"spin": "singlet", "reacting_bonds": ["Ru–F 1.92 Å, order 0.76"], "charges_e": ["Ru +0.51"], "dipole_D": 5.65, "symmetry_number": 1}, "HCl": {"spin": "singlet", "reacting_bonds": ["H–Cl 1.28 Å, order 0.99"], "dipole_D": 1.26, "symmetry_number": 1}}, "reaction_enthalpy_at_298_K_kJ_mol": {"ωB97M-V": 52.5, "PW6B95-D3(BJ)": 54.3, "PBE0-D3(BJ)": 57.3, "r²SCAN-D4": 42.7, "CCSD(T)": 58.0, "range": "15.3 kJ/mol, 29% of their mean size", "signs": "agree"}, "of_which_zero_point_kJ_mol": -4.1, "reaction_entropy_at_298_K_J_mol_K": -2.6, "ωB97M-V_reaction_free_energy_at_1_bar_kJ_mol": {"100 °C": 53.3, "200 °C": 53.4, "300 °C": 53.4, "400 °C": 53.5}, "paths": [{"whole_spin": "singlet", "tries": 64, "path": "The lowest found. A lower one may exist.", "stages": [{"repeated": "So it was repeated in ωB97X-V, which gave any structure and vibrations here.", "no_barrier": "On the potential the free products can fall together into the reactants' complex with no barrier. ωB97X-V single points at 27 places on that approach, from +2 to -129 kJ/mol over those molecules in their lowest spins (with the zero of the first run), show none over 4 kJ/mol, though one between two of them wouldn't show, and that functional and basis tend to bind more than ωB97M-V does."}], "lowest_complexes_found": [{"what": "the reactants' complex", "enthalpy_over_the_free_reactants_at_298_K_kJ_mol": {"ωB97M-V": -92.6, "PW6B95-D3(BJ)": -80.6, "PBE0-D3(BJ)": -80.5, "r²SCAN-D4": -89.6, "range": "12.1 kJ/mol, 14% of their mean size", "signs": "agree"}, "entropy_at_298_K_J_mol_K": -149.9, "parting": ["Ru–Cl 2.33 Å, order 0.97", "H–F 1.14 Å, order 0.50"], "forming": ["Ru–F 2.12 Å, order 0.38", "H–Cl 3.06 Å, order 0.00"], "other_bonds_between_the_two": ["F–H 1.18 Å, order 0.45"], "charge_on_the_first_reactants_atoms_e": 0.09}]}], "rates": {"no_saddle": "The methods enter only by the reaction's free energy, so their agreement says nothing of the rate's error.", "°C": [100, 200, 300, 400], "log10_rate_constant_cm3_per_molecule_and_s": {"ωB97M-V": [-16.9, -15.2, -14.2, -13.4], "PW6B95-D3(BJ)": [-17.1, -15.4, -14.3, -13.6], "PBE0-D3(BJ)": [-17.5, -15.8, -14.6, -13.8], "r²SCAN-D4": [-15.5, -14.2, -13.3, -12.7], "CCSD(T)": [-17.6, -15.9, -14.7, -13.9], "range": [2.1, 1.7, 1.4, 1.2]}, "ωB97M-V_log10_chance_per_collision": [-7.6, -6.0, -5.0, -4.3], "ωB97M-V_limited_at_300_°C_by": "the products' parting, so this is only a ceiling, and the need to line up can make the real rate far lower"}, "run_times": ["search over shapes, conformers and spins, with the learned potential OrbMol-v2, 4 runs (2 to 9 atoms): 10 to 56 s each on 4 vCPUs (AMD EPYC).", "ωB97X-D3(BJ) relaxations and vibrations, and single points in four functionals, in PySCF, 2 runs (9 atoms): 908 to 1,065 s each on 8 vCPUs (AMD EPYC).", "ωB97X-D3(BJ) relaxations and vibrations, and single points in four functionals, in PySCF, 2 runs (2 atoms): 8 to 10 s each on 4 vCPUs (AMD EPYC).", "search for a reaction's path, with the learned potential OrbMol-v2 (11 atoms): 152 s on 16 vCPUs (Intel Xeon).", "ωB97X-D3(BJ) single points along a path, and a saddle search from its top, in PySCF (11 atoms): 4,786 s on 8 vCPUs (AMD EPYC).", "ωB97X-V single points along a path, in PySCF (11 atoms): 1,708 s on 32 vCPUs (AMD EPYC).", "ωB97X-D3(BJ) relaxation of a complex, its vibrations, and single points in four functionals, in PySCF (11 atoms): 1,396 s on 8 vCPUs (AMD EPYC).", "CCSD(T) in a triple-zeta basis, and MP2 in that and a quadruple-zeta one, in PySCF, 2 runs (9 atoms): 2,442 to 3,063 s each on 16 vCPUs (AMD EPYC).", "CCSD(T) in a triple-zeta basis, and MP2 in that and a quadruple-zeta one, in PySCF, 2 runs (2 atoms): 4 s each on 4 vCPUs (AMD EPYC)."]}